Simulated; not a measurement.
{"series": "Adsorption of N2 on rutile TiO₂(110)", "what_changes": "how the surface is ended", "about": "These values are gathered from the members' own records, and the series may have further members that aren't given here. A pair of members is compared in the methods that have both. The methods disagree on it if two put it in opposite orders, each by more than any stated margin, and it's otherwise too close to tell if one is within that margin. Signs are counted likewise. A percentage is null where the mean size is within the margin. Agreement between methods doesn't show that they're right.", "quantities": [{"quantity": "adsorption energy, in eV", "methods_and_checks": ["Plane-wave PAW DFT, with one adsorbate in a periodic slab's cell. A learned potential proposed the poses, r²SCAN+rVV10 relaxed the best, and the other functionals took its lowest structure, which they relaxed again on metals and left as it was elsewhere, so another form may be lower in them. Each value is for the lowest structure found in which the adsorbate stays whole, counted from the clean slab and the free adsorbate, and is negative for binding. A member that reacted in every start, or in effect in its lowest structure, is missing. Reactions weren't searched for and no barrier was calculated, so a member with no remark on a lower product may be only metastable too. Members can also differ in their cell, as each one's coverage shows, and unlike surfaces in their slab's thickness and in how fully they're ended."], "members": [{"member": "bare rutile TiO₂(110)", "note": "0.9 per nm²; N bonded to the surface's Ti at 2.46 Å", "r²SCAN+rVV10": -0.38, "rev-vdW-DF2": -0.31, "RPBE-D3": -0.24, "HSE06-D3": -0.38, "ωB97M-V": -0.37}, {"member": "chlorinated rutile TiO₂(110), with 2.6 terminal Cl and 2.6 bridging Cl per nm²", "note": "0.9 per nm²; N bonded to the surface's Ti at 2.46 Å; its class is unchecked against measurements", "r²SCAN+rVV10": -0.43, "rev-vdW-DF2": -0.34, "RPBE-D3": -0.27, "HSE06-D3": -0.42, "ωB97M-V": -0.43}, {"member": "fluorinated rutile TiO₂(110), with 5.2 terminal F and 5.2 bridging F per nm²", "note": "0.9 per nm²; no bond to the surface; counted from a metastable form of the clean slab; its class is unchecked against measurements", "r²SCAN+rVV10": -0.12, "rev-vdW-DF2": -0.09, "RPBE-D3": -0.12, "HSE06-D3": -0.14, "ωB97M-V": -0.13}], "agreement": {"margin": 0.05, "all methods": {"on_each_member's_sign": {"agree": 3, "disagree": 0}, "on_each_pair's_order": {"agree": 2, "disagree": 0, "too_close_to_tell": 1}}, "rev-vdW-DF2 against r²SCAN+rVV10": {"on_each_member's_sign": {"agree": 3, "disagree": 0}, "on_each_pair's_order": {"agree": 2, "disagree": 0, "too_close_to_tell": 1}, "mean_difference": 0.0633, "mean_absolute_difference_as_percent_of_the_mean_size": 20.4, "mean_absolute_difference_in_changes_between_members_as_percent_of_their_mean_size": 19.4}, "RPBE-D3 against r²SCAN+rVV10": {"on_each_member's_sign": {"agree": 3, "disagree": 0}, "on_each_pair's_order": {"agree": 2, "disagree": 0, "too_close_to_tell": 1}, "mean_difference": 0.1, "mean_absolute_difference_as_percent_of_the_mean_size": 32.3, "mean_absolute_difference_in_changes_between_members_as_percent_of_their_mean_size": 51.6}, "HSE06-D3 against r²SCAN+rVV10": {"on_each_member's_sign": {"agree": 3, "disagree": 0}, "on_each_pair's_order": {"agree": 2, "disagree": 0, "too_close_to_tell": 1}, "mean_difference": -0.00333, "mean_absolute_difference_as_percent_of_the_mean_size": 3.2, "mean_absolute_difference_in_changes_between_members_as_percent_of_their_mean_size": 9.7}, "ωB97M-V against r²SCAN+rVV10": {"on_each_member's_sign": {"agree": 3, "disagree": 0}, "on_each_pair's_order": {"agree": 2, "disagree": 0, "too_close_to_tell": 1}, "mean_difference": 0.0, "mean_absolute_difference_as_percent_of_the_mean_size": 2.2, "mean_absolute_difference_in_changes_between_members_as_percent_of_their_mean_size": 6.5}}}]}